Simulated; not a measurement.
{"reaction": "SiH2I2 + HN(CH3)2 → SiH2IN(CH3)2 + HI", "what": "Protolysis in the gas: the N(CH3)2 of HN(CH3)2 takes the place of I on Si, and that leaves with its H.", "about": "One reaction of two uncharged molecules in the gas. The first is a precursor for atomic layer or chemical vapour deposition, a fragment of one or the product of its earlier exchanges, and the other a co-reactant, etchant, by-product or radical that it may meet. Such reactions run where doses overlap, and are only analogues of those on a surface. The reaction was listed by rule, so the same pair may react faster in another way, and its molecules may never have been made. Each is taken as a monomer, though some, such as BH3 and many of Al's, dimerise. Formulas show which atoms are joined, and no multiple bonds.", "method": {"program": "PySCF 2.15.1, in Gaussian basis sets with density fitting. Elements beyond Kr have scalar-relativistic core potentials, and lighter ones no relativity.", "search": "The learned potential OrbMol-v2 searched each molecule's shapes, conformers and spins. It sought the path from random guesses with the bonds half made, and by drawing the free molecules together, and followed each saddle down on both sides. Isomers of one complex are taken to interconvert freely.", "structures": "The lowest few forms of each molecule and the lowest path's saddles were relaxed in ωB97X-D3(BJ), in def2-TZVP with def2-SVP on C and H. So were that path's intermediates, and the reactants' complex and the deepest one where the potential binds them by over 34 kJ/mol, in one whole spin. That functional also gave the harmonic vibrations (by finite differences), the dipoles, the Mayer bond orders and the Hirshfeld charges, whose free atoms are spherical, spin-restricted Hartree–Fock ones.", "energies": "Single points on those structures in def2-TZVPD, with no counterpoise correction. ωB97M-V is the main method, and each molecule has the spin that is lowest in it. Open shells are unrestricted, and so is a singlet saddle, pair's complex or molecule with a partly filled d shell, where ωB97X-D3(BJ) finds that lower. Those states were tested for stability only in that functional, from which the others start. The d⁰ molecules of Cr, Ru and Os were tested too, unless a doubt says otherwise, but are taken as open shells only where all four functionals prefer that by 8 kJ/mol or more, since exact exchange favours it. Other singlet molecules are restricted and untested. r²SCAN has no exact exchange, and usually puts barriers too low. Spin–orbit coupling is left out, but for the levels of free O, OH and halogen atoms, which are from separate first-order PBE0 runs in our DFT code.", "CCSD(T)": "On restricted Hartree–Fock orbitals with a frozen core, in def2-TZVPP, plus MP2's change on going to def2-QZVPP. It isn't extrapolated to a complete basis. Transition metals' outer s and p shells, and the d shells of Ga to Br and In to I, are correlated in these valence bases with no counterpoise correction, which overbinds their saddles and complexes (by up to 26 kJ/mol, or 39%, in a few tests in MP2).", "thermal_terms": "Ideal gases at 1 bar, of rigid rotors with unscaled harmonic vibrations, each in one conformer. The entropy of modes under about 100 cm⁻¹ is damped by Grimme's formula. All the methods share these terms.", "rates": "Transition-state theory from the free reactants over each saddle, with Eckart's tunnelling. That is in series with their meeting, as hard spheres 5 Å across, and with the products' parting, by detailed balance with such a meeting (or for a single product, with its falling apart at kT/h). They're forward rates, in the limit of high pressure, with any complex in a steady state. An error of 10 kJ/mol changes one eightfold at 300 °C. The shared entropies' error can be tenfold too, and isn't in the spread."}, "known_errors": ["Against measurements on small molecules, ωB97M-V missed three of our five marks. Its reaction enthalpies are off by 7 kJ/mol on average (8%) in 27 cases with no transition metal, which passed, and by 20 (24%) in 14 with one, which missed. Its 16 rates of abstraction are off threefold on average, which passed. Its 12 other rates are off twentyfold, and their changes between like cases by 106%, which missed. The worst are its only two of transition metals: Ti(NMe2)4 with NH3 is ten million times too slow, for no known reason, and Fe(CO)4 with H2, which changes spin, 20,000 times too fast. Its 20 activation energies are off by 7 kJ/mol (42%), which missed. In that order CCSD(T), which lacks that Ti case, is off by 6%, 16%, elevenfold, eightfold and 21%. Four more cases have no calculated rate. Nearly all the rates are of silanes and germanes, and none is of Mo, W, Ru, Rh or Ir, nor of an exchange between centres, a silylation, an addition to an oxo or a transfer of O.", "In 47 random cases with a rate, most of them small, a separate search from other random starts gave one over ten times higher in 1 (2%), by 300,000 times, and over ten times lower in 2.", "DFT refines only the potential's lowest saddle for a stage, unless that fails. "], "molecules": {"SiH2I2": {"spin": "singlet", "reacting_bonds": ["Si–I 2.41 Å, order 1.18"], "charges_e": ["Si +0.24"], "dipole_D": 0.84, "symmetry_number": 2}, "HN(CH3)2": {"spin": "singlet", "reacting_bonds": ["H–N 1.01 Å, order 0.98"], "dipole_D": 1.07, "symmetry_number": 1}, "SiH2IN(CH3)2": {"spin": "singlet", "reacting_bonds": ["Si–N 1.70 Å, order 1.20"], "charges_e": ["Si +0.32"], "dipole_D": 2.3, "symmetry_number": 1}, "HI": {"spin": "singlet", "reacting_bonds": ["H–I 1.61 Å, order 0.99"], "dipole_D": 0.51, "symmetry_number": 1}}, "reaction_enthalpy_at_298_K_kJ_mol": {"ωB97M-V": 1.8, "PW6B95-D3(BJ)": 8.9, "PBE0-D3(BJ)": 10.7, "r²SCAN-D4": 5.5, "CCSD(T)": 2.4, "range": "8.9 kJ/mol, of values near zero", "signs": "too near zero to tell"}, "of_which_zero_point_kJ_mol": -12.6, "reaction_entropy_at_298_K_J_mol_K": -19.1, "ωB97M-V_reaction_free_energy_at_1_bar_kJ_mol": {"100 °C": 9.3, "200 °C": 11.4, "300 °C": 13.5, "400 °C": 15.5}, "paths": [{"whole_spin": "singlet", "tries": 88, "path": "The lowest found. A lower one may exist.", "stages": [{"no_barrier": "On the potential the free products can fall together into the reactants' complex with no barrier. ωB97X-D3(BJ) single points at 20 places on that approach, from +1 to -64 kJ/mol over those molecules in their lowest spins, show none over 4 kJ/mol, though one between two of them wouldn't show, and that functional and basis tend to bind more than ωB97M-V does."}], "lowest_complexes_found": [{"what": "the reactants' complex", "enthalpy_over_the_free_reactants_at_298_K_kJ_mol": {"ωB97M-V": -35.7, "PW6B95-D3(BJ)": -32.8, "PBE0-D3(BJ)": -37.7, "r²SCAN-D4": -33.2, "range": "4.9 kJ/mol, 14% of their mean size", "signs": "agree"}, "entropy_at_298_K_J_mol_K": -161.9, "parting": ["Si–I 2.45 Å, order 1.06", "H–N 1.02 Å, order 0.95"], "forming": ["Si–N 2.19 Å, order 0.44", "H–I 2.98 Å, order 0.00"], "charge_on_the_first_reactants_atoms_e": -0.27}]}], "rates": {"no_saddle": "The methods enter only by the reaction's free energy, so their agreement says nothing of the rate's error.", "°C": [100, 200, 300, 400], "log10_rate_constant_cm3_per_molecule_and_s": {"ωB97M-V": [-10.9, -10.8, -10.8, -10.7], "PW6B95-D3(BJ)": [-11.9, -11.6, -11.4, -11.2], "PBE0-D3(BJ)": [-12.1, -11.8, -11.6, -11.4], "r²SCAN-D4": [-11.4, -11.2, -11.1, -11.0], "CCSD(T)": [-11.0, -10.9, -10.8, -10.7], "range": [1.2, 1.0, 0.8, 0.7]}, "ωB97M-V_log10_chance_per_collision": [-1.5, -1.4, -1.4, -1.4], "ωB97M-V_limited_at_300_°C_by": "the products' parting, so this is only a ceiling, and the need to line up can make the real rate far lower"}, "run_times": ["search over shapes, conformers and spins, with the learned potential OrbMol-v2, 4 runs (2 to 13 atoms): 7 to 38 s each on 4 vCPUs (AMD EPYC, Intel Xeon).", "ωB97X-D3(BJ) relaxations and vibrations, and single points in four functionals, in PySCF, 3 runs (2 to 10 atoms): 11 to 118 s each on 4 vCPUs (AMD EPYC).", "ωB97X-D3(BJ) relaxations and vibrations, and single points in four functionals, in PySCF (13 atoms): 322 s on 8 vCPUs (AMD EPYC).", "search for a reaction's path, with the learned potential OrbMol-v2 (15 atoms): 441 s on 16 vCPUs (AMD EPYC).", "ωB97X-D3(BJ) single points along a path, in PySCF (15 atoms): 291 s on 8 vCPUs (AMD EPYC).", "ωB97X-D3(BJ) relaxation of a complex, its vibrations, and single points in four functionals, in PySCF (15 atoms): 818 s on 8 vCPUs (Intel Xeon).", "CCSD(T) in a triple-zeta basis, and MP2 in that and a quadruple-zeta one, in PySCF (5 atoms): 122 s on 8 vCPUs (AMD EPYC).", "CCSD(T) in a triple-zeta basis, and MP2 in that and a quadruple-zeta one, in PySCF, 2 runs (2 to 10 atoms): 5 to 91 s each on 4 vCPUs (AMD EPYC).", "CCSD(T) in a triple-zeta basis, and MP2 in that and a quadruple-zeta one, in PySCF (13 atoms): 914 s on 16 vCPUs (Intel Xeon)."]}